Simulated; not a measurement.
{"what": "One Cl atom of 5 eV hits a rearranged form of amorphous Si₃N₄ with NH₂ and NH, along the normal, as an ion from a plasma would", "aimed_at": "a point 0.1 Å from the highest Si atom", "series": "Other records change one of the energy, the projectile, the angle, the aim and the surface.", "method": "Born–Oppenheimer dynamics on r²SCAN forces from plane-wave PAW DFT in VASP, at a cutoff of 400 eV, with the PAW files Si_GW, N_GW_new, H_GW and Cl_h, the Γ point, Gaussian smearing of 0.08 eV and no dipole correction. Our script moved the atoms by velocity Verlet, with a varying time step. The slab was relaxed in r²SCAN, to forces of 0.04 eV/Å, and starts at rest, with no thermal or zero-point motion. The Cl arrives as a neutral atom with 5 eV far from the surface, and stands for an ion that has been neutralised on its way in. It starts spin-polarised, and the total spin is free to change. The atoms at the slab's back are on weak springs, with friction and a mass of at least 16 daltons, so that they take up the shock as a deep solid would. Atoms over 6.1 Å to the side of the first contact have a weaker friction, which takes up what would have spread sideways, unless the projectile has touched them or they're off their sites. Spin-polarised states are tried as atoms come loose. They're also tried every 70 steps while a bond is broken. From 135 fs on, up to 32 more trials come every four steps while a recoil of B, C, N, O, S, Se, Mo or W that has been torn from its bonds has no moment, or has come back with a high spin (when a lower one is tried), and up to 20 of them every ten steps while a bond is broken and there's no spin. A torn recoil counts as loose. If a trial's state is lower, and the atom or group that gains the moment is loose, that gets the difference back as motion, having been pulled back by too high a state. Otherwise the difference is lost. Whatever comes clear of the slab is taken out of the cell, and its energy is corrected for the rest of its way by calculating it and the slab apart. The run ends 60 fs after the last atom had 1 eV or was on its way out, or at a limit of time or steps. It goes on for up to 510 fs after the hardest collision while a halogen, or a projectile heavier than He, is driven in and most of the energy is potential, since it may then rebound. If a bond has changed, an atom other than H is over 2 Å from its place, or the slab has gained or lost an atom, it's then relaxed with its back held, which is a sudden quench.", "surface": "The slab was cut from a glass that learned NEP potentials quenched from the melt, and that r²SCAN+rVV10 relaxed to zero stress. Its lower part is held, and the cut bonds there are capped with H. The learned PET-MAD-S 1.6 annealed both the glass and the slab's top, and r²SCAN+rVV10 then chose among several forms. This is one patch of 1.2 nm² of one glass, whose sites differ from each other and from other patches'. Its top has tetrahedra that share an edge, which may be unusually reactive. All that, and any count in its name, describes the surface as it was first made. A further search with nothing added, on learned potentials and then in DFT, found a rearranged form, which is the start here. Its energy against the first, in eV a cell, is -0.89 in r²SCAN+rVV10, -1.07 in RPBE and -0.80 in rev-vdW-DF2. Back bonds broken: 3 Si–N. New ones: 2 Si–N. It has 2 more NH and 1 fewer NH₂. Pairs of tetrahedra that share an edge, which may be unusually reactive: 6, against 5 at first. A real surface needn't have this form. For this impact it was repeated sideways, to 2 times the area. The cell is Si₆₂N₉₂H₅₆, over 233 Å², and 10.2 Å thick. Here only 54 atoms count as its back, and the rest are free.", "known_errors": "This is one trajectory, and no yield or mean. The first collision changes smoothly with the aim and the energy, but what leaves and what damage stays can change wholly with a shift of a few tenths of an Å, as a real surface's vibrations would bring. The surface is undamaged, where one under a plasma is soon disordered. The electrons stay in their ground state, so an ion's neutralisation energy and any heating of the electrons are left out. Along the part of its path that lies no more than 1 Å outside the slab, Lindhard and Scharff's formula puts the projectile's loss to them at 0.3 eV (5% of its energy), which is only a rough guide for so slow an atom, and ignores the slab's gap, which should lessen it. The usual cells' sizes and frictions were tested with the learned potential NEP89 and a ZBL repulsion, on 780 impacts of Ar at 25 to 75 eV on 13 surfaces, against cells of about 800 to 1,500 atoms, which for the amorphous ones were wider but no deeper. The projectile's fate was the same in 97%, and the energy that it kept differed by a mean 0.4% of the impact's. Where either cell lost an atom off its top, both lost as many in about 70%. The counts of broken bonds differed by 28% of their mean. This sort of impact hasn't been checked against measurements.", "doubts": ["Some of these results are doubtful; see the notes after them."], "depths": "Depths count down from the host's top, which is the highest atom of its own elements in the slab at rest, outside any loose molecule, and are negative above that. Bonds are judged by distance.", "first_atoms_near_the_line_of_flight_in_r²SCAN": [{"atom": "H", "depth_Å": -0.73, "off_the_line_by_Å": 0.6, "bonded_to": "1 N", "its_shortest_bond_Å": 1.01, "Bader_charge_e": 0.49}, {"atom": "N", "depth_Å": 0.0, "off_the_line_by_Å": 0.66, "bonded_to": "1 Si and 2 H", "its_shortest_bond_Å": 1.01, "Bader_charge_e": -1.77}, {"atom": "H", "depth_Å": -0.02, "off_the_line_by_Å": 1.68, "bonded_to": "1 N", "its_shortest_bond_Å": 1.02, "Bader_charge_e": 0.53}, {"atom": "Si", "depth_Å": 1.51, "off_the_line_by_Å": 0.1, "bonded_to": "4 N", "its_shortest_bond_Å": 1.69, "Bader_charge_e": 3.07}], "outcome_in_r²SCAN": "The Cl stays, and once relaxed lies 0.1 Å beneath the host's top, bonded to 1 Si (2.10 Å). Nothing leaves within 309 fs. Once relaxed, atoms of the slab that have moved by over 1 Å: 2 N and 4 H (the deepest began 2.6 Å beneath the host's top). The furthest move is 1.88 Å. Bonds between its remaining atoms that are broken: 1 Si–N. New ones: none.", "the_trajectory_in_r²SCAN": {"fs": 309, "steps": 334, "the_projectile's_greatest_depth_Å": 0.39, "its_closest_approaches_Å": {"H": 1.48, "N": 2.0, "Si": 1.94}, "greatest_kinetic_energy_of_one_of_the_slab's_atoms_eV": {"Si": {"in_the_trajectory": 0.65, "from_a_head-on_collision_of_two_free_atoms": 4.93}, "N": {"in_the_trajectory": 1.79, "from_a_head-on_collision_of_two_free_atoms": 4.06}, "H": {"in_the_trajectory": 1.34, "from_a_head-on_collision_of_two_free_atoms": 0.54}}, "where_the_energy_is_at_the_end_eV": {"the_motion_of_all_that_left": 0.0, "the_motion_of_all_that_stayed": 2.47, "potential_energy": 0.8, "taken_up_by_friction": 1.85, "lost_by_the_total's_error": -0.13}, "some_steps": {"columns": ["fs", "the projectile's depth, Å", "its kinetic energy, eV", "its nearest atom, Å", "the slab's kinetic energy, eV", "the potential energy, eV"], "rows": [[1.3, -3.66, 5.44, "H 2.99", 0.0, -0.44], [13.3, -3.01, 5.48, "H 2.23", 0.05, -0.53], [25.3, -2.37, 4.74, "H 1.54", 0.08, 0.16], [39.2, -1.75, 2.77, "N 2.08", 1.8, 0.42], [58.4, -1.15, 1.51, "H 2.20", 2.1, 1.38], [80.2, -0.6, 1.34, "Si 2.29", 1.55, 2.1], [99.2, -0.21, 0.35, "Si 1.94", 1.7, 2.9], [115.4, -0.17, 0.27, "Si 2.11", 1.98, 2.73], [156.1, -0.17, 0.24, "Si 2.06", 3.61, 1.0], [196.1, -0.02, 0.32, "Si 2.17", 2.7, 1.52], [236.7, 0.24, 0.2, "Si 2.07", 2.87, 0.97], [277.3, 0.38, 0.17, "H 2.00", 2.11, 1.36]]}}, "the_hardest_collision": {"about": "The step with the greatest force on the projectile, before anything had left. Its potential energy counts from the slab at rest and the projectile far away, and is a single point in each method on r²SCAN's structures.", "fs": 99.2, "depth_Å": -0.21, "nearest_atom": "Si", "distance_Å": 1.94, "r²SCAN_force_eV_per_Å": 5.4, "the_projectile's_kinetic_energy_eV": 0.35, "potential_energy_eV": {"r²SCAN": 2.86, "r²SCAN+rVV10": 2.65, "PBEsol": 2.18, "RPBE": 3.56}, "the_methods'_spread": "1.38 eV, which is 28% of the impact's energy"}, "afterwards": {"about": "The slab was relaxed in r²SCAN to forces of 0.05 eV/Å, which can leave a few tenths of an eV of strain. The lasting energy is that of this slab over the untouched slab's and the free projectile's. The other methods' are single points on r²SCAN's structures.", "lasting_energy_eV (negative is downhill)": {"r²SCAN": -1.73, "r²SCAN+rVV10": -1.88, "PBEsol": -1.75, "RPBE": -1.39}, "methods_on_its_sign": "they agree", "starting_places_with_no_like_atom_within_1_Å": "2 N and 4 H", "net_moment_before_and_after_μB": [0.0, 1.0], "the_projectile's_place": "-1.39 -0.05 -0.07", "the_furthest_moves_of_over_1_Å": ["H from 0.58 -0.17 0.73 to 2.18 0.27 -0.16", "H from -2.10 -1.49 -1.05 to -1.57 -2.99 -0.80", "N from -1.15 -1.44 -1.40 to -1.86 -2.53 -1.67", "N from 0.42 0.51 0.00 to 1.45 0.92 -0.44", "H from 1.14 1.23 0.02 to 1.84 1.85 -0.58", "H from -2.31 -0.06 -2.60 to -2.91 -0.45 -1.85"]}, "starting_structure": {"about": "36 atoms at and beneath the first contact, relaxed in r²SCAN. All places are in Cartesian Å, with x and y from the aim, and z from the host's top. The line of flight crosses x = y = 0 at z = -1.51.", "cell": [[-10.136, 10.854, 0.0], [-11.321, -10.854, 0.0], [0.0, 0.0, 24.2]], "r²SCAN_gap_on_these_k-points_eV": 4.22, "atoms": ["H 0.58 -0.17 0.73", "H 4.27 2.47 0.19", "H 1.14 1.23 0.02", "N 0.42 0.51 0.00", "H 3.62 3.94 -0.24", "N 3.70 2.96 -0.50", "H 3.55 -1.72 -0.78", "H -2.10 -1.49 -1.05", "H 1.62 4.81 -1.13", "H 3.09 -3.88 -1.33", "H 0.36 3.77 -1.36", "N -1.15 -1.44 -1.40", "N 3.35 -1.00 -1.45", "Si -0.09 -0.03 -1.51", "N 0.96 4.46 -1.81", "H -1.00 2.10 -2.11", "Si 4.18 2.64 -2.12", "H 0.01 -4.49 -2.41", "N -0.42 1.36 -2.50", "Si 4.49 -0.31 -2.51", "H -2.31 -0.06 -2.60", "N 0.77 -0.95 -2.66", "N -3.27 -0.33 -2.77", "Si -0.45 -2.13 -2.84", "Si 2.36 -1.18 -2.88", "N 0.24 -3.67 -2.98", "N -3.28 2.45 -3.13", "Si -4.21 1.06 -3.14", "N 2.73 2.57 -3.15", "N 2.74 -2.64 -3.67", "N 3.28 0.00 -3.70", "H -2.51 2.29 -3.80", "Si -0.05 1.66 -4.17", "N -1.26 -1.92 -4.34", "Si 2.73 1.42 -4.47", "N 1.21 0.83 -5.03"]}, "notes_on_the_results": {"doubts": ["The total energy rose by up to 0.15 eV (3% of the impact's energy)."]}, "run_times": ["r²SCAN relaxation in VASP (210 atoms): 3,428 s on 32 vCPUs (Intel Xeon).", "single points of a free atom or molecule in VASP, in several spin states (r²SCAN) (1 atoms): 28 s on 16 vCPUs (AMD EPYC).", "a leg of a r²SCAN trajectory in VASP, 12 runs (211 atoms): 4,988 to 10,950 s each on 32 vCPUs (AMD EPYC, Intel Xeon).", "r²SCAN relaxation in VASP, after an impact (211 atoms): 5,025 s on 32 vCPUs (Intel Xeon).", "single points in VASP (r²SCAN, r²SCAN+rVV10, PBEsol, RPBE), 3 runs (210 to 211 atoms): 425 to 1,332 s each on 32 vCPUs (AMD EPYC, Intel Xeon).", "single points of a free atom or molecule in VASP, in several spin states (r²SCAN, r²SCAN+rVV10, PBEsol, RPBE) (1 atoms): 68 s on 16 vCPUs (AMD EPYC).", "r²SCAN single point in VASP, with Bader's charges by critic2 (210 atoms): 296 s on 32 vCPUs (AMD EPYC)."]}